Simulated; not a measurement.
{"formula": "Ba2CrN3", "space_group": "P-1", "property": "elastic stiffness", "method": {"name": "r²SCAN, from the stresses under strains of about 1% with the atoms relaxed, at 0 K", "program": "dft", "known_error": "In our tests of r²SCAN on semiconductors and insulators without moments, the bulk modulus was typically 6% from the measured one (167 crystals), and the shear modulus 4%, mostly too high (57)."}, "notes": ["The constants are the independent ones, in Voigt's notation, with x along a and y in the plane of a and b.", "The first three moduli are a polycrystal's, as Hill's means of Reuss's and Voigt's bounds, and they give the sound speeds and the Debye temperature. The hydrostatic bulk modulus is a single crystal's, in the limit of zero pressure. The minimum conductivity is Cahill's estimate of what vibrations alone would carry in the same solid fully disordered, at high temperature, and isn't the crystal's.", "An elastically stable crystal can still have unstable vibrations."], "caution": "The crystal's structure or ground state is in some doubt; see the notes after the results.", "structure": {"cell": {"a": 5.988, "b": 6.256, "c": 7.027, "alpha": 72.79, "beta": 67.5, "gamma": 63.74}, "sites": [["Ba", "2i", 0.0834, 0.1829, 0.1681], ["Ba", "2i", 0.34, 0.5591, 0.3065], ["Cr", "2i", 0.3671, 0.056, 0.6759], ["N", "2i", 0.1422, 0.3383, 0.732], ["N", "2i", 0.3169, 0.9221, 0.4968], ["N", "2i", 0.4046, 0.8493, 0.8932]], "relaxed_in": "r²SCAN", "starting_structure": "a guess, made by putting other elements into another crystal's structure, and relaxing or resizing it with learned potentials"}, "values": {"bulk_modulus_GPa": 81.3, "shear_modulus_GPa": 35.5, "young_modulus_GPa": 93.1, "poisson_ratio": 0.31, "elastically_stable": true, "elastic_constants_GPa": {"C11": 116, "C12": 48.7, "C13": 53.4, "C22": 149, "C23": 58.5, "C33": 157, "C44": 44.9, "C55": 39.0, "C66": 21.1, "C14": 2.7, "C15": -2.5, "C16": -6.7, "C24": -2.2, "C25": 6.3, "C26": 8.6, "C34": 15.1, "C35": -7.9, "C36": 0.9, "C45": -0.3, "C46": 1.7, "C56": -3.3}, "density_g_per_cm3": 5.68, "hydrostatic_bulk_modulus_GPa": 80.1, "bulk_modulus_bounds_GPa": [80.1, 82.5], "shear_modulus_bounds_GPa": [32.7, 38.4], "universal_anisotropy_index": 0.9, "bulk_over_shear_modulus": 2.29, "young_moduli_along_x_y_z_GPa": [86.8, 109, 115], "linear_compressibilities_along_x_y_z_per_TPa": [5.73, 3.5, 3.27], "longitudinal_sound_speed_km_per_s": 4.76, "transverse_sound_speed_km_per_s": 2.5, "mean_sound_speed_km_per_s": 2.8, "debye_temperature_K": 318, "minimum_lattice_thermal_conductivity_W_per_m_K": 0.79}, "ground_state": {"method": "r²SCAN", "program": "dft", "energy_above_hull_meV_per_atom": 0, "magnetic_order": "none"}, "notes_on_the_results": {"notes": ["The remaining notes are on the crystal's structure and ground state.", "Learned potentials relaxed some other structures of this formula and put them higher, and DFT didn't calculate them, so one may still be lower.", "At its size, the gap in r²SCAN is typically 20 to 40% too narrow, by our tests, and can be under half the real one."]}, "run_times": {"this_property": ["r²SCAN relaxation in a fixed cell for the elastic constants, 13 runs (12 atoms, 294 k-points): from 32 s (5 steps) to 49 s (6 steps) on 16 vCPUs (AMD EPYC), summing to 8.8 min."]}}